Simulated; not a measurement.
{"formula": "Sr3Sn2", "space_group": "P4_32_12", "property": "orbital make-up of the electronic states", "method": {"name": "r²SCAN, with Löwdin's projections of the states", "program": "our DFT code", "known_error": "In our tests on 61 crystals, our DFT code and VASP agreed within 0.05 eV on a centre and 1 point on a share nine times in ten, but another choice of orbitals often changes a share by 10 to 60% of itself, and typically moves a centre by 0.1 eV, or by 0.3 for an early metal's d and 0.7 for a metal's p."}, "notes": ["Our DFT code projects the states on free atoms' orbitals, made orthogonal by Löwdin's method, and our own script averages over energy, so counts and shares are approximate.", "A shell's centre is the mean energy of the middle 80% of its filled states, over all its element's atoms, and its marks are the means around their 10% and 90% points. Its count includes its share of the bonds, so a formally empty shell has one too.", "Energies are from the valence-band top, and states are counted down to −17 eV. A shell may have gaps between its marks, so its centre is a mean and needn't be a level. Weight in a distant band can pull a mark far out, and the centre too.", "The shares of the highest filled and the lowest empty state are means over any states that are degenerate with them. Those within 0.3 eV can differ, since a flatter band nearby can outweigh that state.", "The rest of the states lies in shells that aren't named, such as most elements' outer s, or in no orbital, as between the atoms. Most metals' empty p shells aren't projected on, so their neighbours' counts and shares take in part of that weight.", "The empty d shell of Sr is projected on for the shares, and not for the counts.", "The d shell of Sr is wide enough to take in part of the neighbours' states, so its weight in the filled states can be too high.", "These states are calculated without spin–orbit coupling, which would split Sn 5p."], "values": {"filled_shells": {"Sn 5s": {"electrons_per_atom": 1.7, "centre_eV": -6.7, "lower_mark_eV": -7.8, "upper_mark_eV": -4.5}, "Sn 5p": {"electrons_per_atom": 4.0, "centre_eV": -1.33, "lower_mark_eV": -3.0, "upper_mark_eV": -0.3}}, "shares_within_0.3_eV_of_the_valence_band_top_percent": {"Sn 5p": 56, "Sr 4d": 38, "Sn 5s": 1, "the rest": 5}, "shares_within_0.3_eV_of_the_conduction_band_bottom_percent": {"Sr 4d": 64, "Sn 5p": 13, "Sn 5s": 4, "the rest": 19}, "shares_of_the_highest_filled_state_percent": {"Sn 5p": 58, "Sr 4d": 34, "Sn 5s": 2, "the rest": 7}, "shares_of_the_lowest_empty_state_percent": {"Sr 4d": 53, "Sn 5s": 11, "Sn 5p": 9, "the rest": 27}}, "structure": {"cell": {"a": 6.43, "c": 17.091}, "sites": [["Sr", "4a", 0.1727, 0.1727, 0], ["Sr", "8b", 0.0903, 0.3449, 0.3879], ["Sn", "8b", 0.0915, 0.179, 0.7995]], "relaxed_in": "r²SCAN", "starting_structure": "a guess, made by putting other elements into another crystal's structure, and relaxing or resizing it with learned potentials"}, "ground_state": {"method": "r²SCAN", "program": "our DFT code", "energy_above_hull_meV_per_atom": 28, "magnetic_order": "none"}, "notes_on_the_results": {"notes": ["The remaining notes are on the crystal's structure and ground state.", "At its size, the gap in r²SCAN is typically 20 to 40% too narrow, by our tests, and can be under half the real one."]}, "run_times": {"this_property": ["Our DFT code, r²SCAN single point with density of states, 2 runs (20 atoms, 75 k-points, 324-point k-mesh for the density of states): 65 s to 2.0 min each on 16 vCPUs.", "Of these, the runs added for the analysis of the shells (methods run: r²SCAN) used 17 vCPU-minutes.", "Of these, the runs added for the analysis of the band edges (methods run: r²SCAN) used 33 vCPU-minutes.", "A calculation may also rest on runs that weren't added for it."]}}